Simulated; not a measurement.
{"property": "nucleation of a metal on a surface: a small cluster, flat against heaped", "metal": "Sn", "atoms": 5, "substrate": "W(110), with half a layer of O in threefold hollows (2×1)", "series": ["Sn clusters on W(110), with half a layer of O in threefold hollows (2×1), by the number of atoms", "Clusters of 5 atoms on W(110), with half a layer of O in threefold hollows (2×1), by the metal", "Clusters of 5 Sn atoms, by the substrate"], "slab": "The slab was cut from the bulk crystal, with 4 atomic layers. The lowest 2 are held at the bulk's places. Its cell has 72 atoms.", "method": "Plane-wave PAW DFT, with a dipole correction, a 3×3 k-mesh and 0.15 eV of Gaussian smearing, from which the energies are extrapolated to none. r²SCAN+rVV10 (cutoff 570 eV) chose the structures. RPBE (510 eV) and PBEsol (510 eV) relaxed those again wherever they give a value, with no wider search. All are on r²SCAN+rVV10's lattice. In the DFT code each final energy had a search for lower electronic states with collinear spins, which doesn't try every magnetic order. There is no spin–orbit, zero-point or thermal term, and no vibrations were calculated. The free atom is in each method's lowest state, which needn't be the real atom's.", "search": "The learned potentials PET-MAD-S v1.6.0 and PET-OMat-S v1.0.0 (with D3) and a third one relaxed 470 random, grown and altered starts, and any that split or came within 4.3 Å of its periodic image was dropped. r²SCAN+rVV10 at 450 eV on a 2×2 k-mesh shifted off Γ began to relax 21 of their low structures, and went on with 8, of which 4 had the full settings. A potential also chose some of the relaxations' steps, but every structure here ends on DFT's own forces (at most 0.06 eV/Å, or 0.08 in the other relaxed methods).", "definitions": "A cluster is heaped if an atom sits on top of others, or stands over 1.2 Å above one and clearly further from the slab, so an upright one counts. Any other is called flat, and can be tilted, puckered or even three-dimensional. Either may be a saddle. One under which a bond of the slab has parted counts apart, as reacted. Reactions, alloying and defects weren't searched for. But for their difference, the energies are of the lower of flat and heaped, and a positive binding is a gain.", "known_errors": "This method missed our own marks against measurements. In r²SCAN+rVV10, dimers' binding on metals had a median error of 47% (0.09 eV; always guessing the measured median gives 34%), too strong in 6 of 14, with the right sign in 10 of 11 changes over 0.1 eV. Lone atoms' binding, nearly all on metals, had a median error of 26% (0.53 eV; always guessing the measured median gives 15%), too strong in 21 of 26, with the right sign in 48 of 62 changes over 0.1 eV. Whether the flat cluster of six is the lower gave the observed wetting in 50 of 59 pairs, and wrongly said 'wets' in 9 and 'does not wet' in 0, while guessing that metals alone are wetted gets 50. No nitride, silica or passivated face was among these. A search of twice the effort from another seed, on 25 random pairs of this sort, ended over 0.1 eV lower for 8 of 129 structures and as much higher for 1 (by at most 1.2 eV, or 11% of that one's binding against free atoms). It found 6 forms that the first hadn't, and missed 3. With a denser mesh (and a metal one layer thicker) or a wider sheet, the binding per atom of 12 clusters of four against free atoms moved by at most 0.09 eV (2%). Heaped less flat moved by at most 0.11 eV (10% of its mean size), but for one case whose new search missed the lowest heap, by 2.0 eV.", "doubts": ["Some of these results are doubtful; see the notes after them."], "note": "Its flat form's atoms differ in height by 0.9 Å, so that form isn't a level layer.", "energies_eV": {"heaped less flat, for the whole cluster (positive if flat is lower)": {"r²SCAN+rVV10": 0.77, "RPBE": 0.4, "PBEsol": 0.75}, "binding per atom, against lone adatoms": {"r²SCAN+rVV10": -0.04, "RPBE": -0.11, "PBEsol": -0.05}, "binding of the last atom, against a lone adatom": {"r²SCAN+rVV10": 0.08, "RPBE": 0.0, "PBEsol": 0.14}, "binding per atom, against free atoms": {"r²SCAN+rVV10": 3.54, "RPBE": 2.71, "PBEsol": 3.67}, "binding against two clusters, of 3 and 2 atoms": {"r²SCAN+rVV10": -0.24, "RPBE": -0.45, "PBEsol": -0.33}}, "agreement_on_the_sign": {"heaped less flat, for the whole cluster (positive if flat is lower)": "all 3 methods agree", "binding per atom, against lone adatoms": "too close to tell, as a value is within 0.04 eV of zero"}, "structures_in_r²SCAN+rVV10": {"surface_cell_ang": [[10.95, 0.0], [-3.65, 10.32]], "flat": {"shape": "three-dimensional", "raised_atoms": 0, "distances_between_neighbours_ang": [2.97, 3.05, 3.07, 3.08, 3.12, 3.53], "each_atom's_nearest_in_the_slab_ang": ["W 2.88, W 3.01, W 3.18, O 3.25", "O 2.14", "O 2.81, W 2.93, W 3.12", "W 2.89, O 2.95, W 2.95, W 3.03, O 3.23, O 3.29", "W 2.90, O 2.91, W 2.96, W 3.02, O 3.23, O 3.31"], "heights_over_the_clean_slab's_highest_atom_but_H_ang": [1.4, 2.14, 1.36, 1.27, 1.24], "largest_move_of_a_slab_atom_but_H_ang": 0.16, "bader_charge_e": 1.1, "atoms'_Hirshfeld_moments_muB": [0.0, 0.0, 0.0, 0.0, 0.0], "moment_of_the_cell_muB": 0.0, "work_function_eV": 4.43, "binding_within_the_cluster_lifted_off_and_frozen_eV": 9.24, "binding_of_that_frozen_cluster_to_the_slab_eV": 8.48, "distance_to_its_periodic_image_ang": 5.0, "atoms_from_its_middle_ang": ["Sn 3.05 -0.24 -0.08", "Sn 0.08 0.12 0.66", "Sn -2.94 0.20 -0.12", "Sn 1.78 2.53 -0.21", "Sn -1.97 -2.60 -0.24"], "nearest_slab_atoms_ang": ["O 0.10 -0.32 -1.43", "O -5.36 -0.33 -1.44", "W 4.07 -1.14 -2.63", "W 2.26 4.01 -2.64", "W -1.42 -1.11 -2.66", "O -4.59 -2.95 -1.46", "W -2.32 1.47 -2.68", "O -0.89 2.30 -1.46", "W 3.17 1.44 -2.58", "W -3.15 -3.87 -2.65", "W -0.49 -3.69 -2.63", "W 0.49 1.34 -2.68", "W -4.04 -1.28 -2.64", "W 1.45 -1.25 -2.63", "O 1.01 -2.92 -1.45", "O 4.76 2.30 -1.44", "O 3.76 4.83 -1.46", "W -4.92 1.33 -2.64"]}, "heaped": {"shape": "three-dimensional", "raised_atoms": 1, "distances_between_neighbours_ang": [2.84, 2.88, 2.95, 3.0, 3.03, 3.1, 3.26], "each_atom's_nearest_in_the_slab_ang": ["W 2.84, W 2.99, O 3.00, W 3.04", "O 2.80, W 2.86, O 2.96, W 3.01", "W 2.86, O 2.88, W 2.88, W 2.93, O 3.25", "O 2.19", "O 4.06"], "heights_over_the_clean_slab's_highest_atom_but_H_ang": [1.29, 1.49, 1.21, 2.2, 3.52], "largest_move_of_a_slab_atom_but_H_ang": 0.22, "bader_charge_e": 0.88, "atoms'_Hirshfeld_moments_muB": [0.0, 0.0, 0.0, 0.0, 0.0], "moment_of_the_cell_muB": 0.0, "work_function_eV": 4.32, "binding_within_the_cluster_lifted_off_and_frozen_eV": 10.97, "binding_of_that_frozen_cluster_to_the_slab_eV": 5.98, "distance_to_its_periodic_image_ang": 5.2, "atoms_from_its_middle_ang": ["Sn -0.51 2.89 -0.65", "Sn 1.13 0.45 -0.45", "Sn 1.29 -2.56 -0.73", "Sn -2.05 0.48 0.26", "Sn 0.14 -1.27 1.58"], "nearest_slab_atoms_ang": ["O -2.22 -0.18 -1.83", "O 3.49 -0.03 -1.88", "W 0.04 4.27 -3.07", "W 0.10 -3.63 -3.10", "W 0.95 1.69 -3.03", "O -1.34 -2.70 -1.92", "W 2.78 -3.47 -3.03", "W 1.87 -0.88 -3.06", "O 2.59 2.59 -1.90", "W -1.70 1.56 -3.05", "O -3.20 2.47 -1.92", "O 4.31 -2.66 -1.91", "O 1.56 5.14 -1.92"]}}, "lone_adatom": {"binding_against_the_free_atom_eV": {"r²SCAN+rVV10": 3.58, "RPBE": 2.83, "PBEsol": 3.72}, "in_r²SCAN+rVV10": {"each_atom's_nearest_in_the_slab_ang": ["O 2.51, W 2.86"], "heights_over_the_clean_slab's_highest_atom_but_H_ang": [1.2], "largest_move_of_a_slab_atom_but_H_ang": 0.11, "bader_charge_e": 0.42, "atoms'_Hirshfeld_moments_muB": [0.0], "moment_of_the_cell_muB": 0.0, "work_function_eV": 4.88}}, "free_atom's_unpaired_electrons": {"r²SCAN+rVV10": 2.0, "RPBE": 2.0, "PBEsol": 2.0}, "clean_slab_in_r²SCAN+rVV10": {"work_function_eV": 5.13}, "other_runs": "Those of the lone adatom, the clean slab and the other references are in this pair's record of two atoms, and each smaller cluster's in its own.", "notes_on_the_results": {"doubts": ["With 4 Sn a learned potential gave a lower structure that came too near its periodic image, such as an endless chain, so a larger cell may hold a lower and longer shape.", "The program questioned the state or energy of the free atom in PBEsol (fractionally_occupied_shell)."]}, "run_times": ["relaxations with a learned potential, and not DFT, 5 runs (77 atoms): 1 to 26 s each on one shared H100.", "search for a cluster's structures on the learned potential PET-MAD-S v1.6.0 (77 atoms): 254 s on 8 vCPUs (Intel Xeon).", "search for a cluster's structures on the learned potential PET-OMat-S v1.0.0 (77 atoms): 296 s on 8 vCPUs (AMD EPYC).", "r²SCAN+rVV10 points of a first look at a cluster, in the DFT code, 11 runs (77 atoms): 10 to 24 s each on one H100.", "r²SCAN+rVV10 points of a first look at a cluster (first steps chosen on PET-MAD-S v1.6.0, corrected to them), in the DFT code, 6 runs (77 atoms): 18 to 25 s each on one H100.", "r²SCAN+rVV10 points of a first look at a cluster (first steps chosen on PET-OMat-S v1.0.0, corrected to them), in the DFT code, 4 runs (77 atoms): 17 to 27 s each on one H100.", "r²SCAN+rVV10 points that relax a cluster (first steps chosen on PET-OMat-S v1.0.0, corrected to them), in the DFT code, 2 runs (77 atoms): 21 to 25 s each on one H100.", "r²SCAN+rVV10 points that relax a cluster (first steps chosen on PET-MAD-S v1.6.0, corrected to them), in the DFT code (77 atoms): 16 s on one H100.", "r²SCAN+rVV10 points that relax a cluster, with the search for lower states (first steps chosen on PET-MAD-S v1.6.0, corrected to them), in the DFT code, 3 runs (77 atoms): 48 to 92 s each on one H100.", "r²SCAN+rVV10 points that relax a cluster, with the search for lower states, in the DFT code (77 atoms): 56 s on one H100.", "RPBE points that relax a cluster, with the search for lower states (first steps chosen on PET-MAD-S v1.6.0, corrected to them), in the DFT code, 2 runs (77 atoms): 35 to 44 s each on one H100.", "PBEsol points that relax a cluster, with the search for lower states (first steps chosen on PET-MAD-S v1.6.0, corrected to them), in the DFT code, 2 runs (77 atoms): 34 to 41 s each on one H100.", "r²SCAN+rVV10 single points of a cluster lifted off its slab, with the search for lower states, in the DFT code, 2 runs (5 atoms): 12 to 16 s each on one H100."]}